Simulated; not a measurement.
{"property": "how strain changes a point defect's energies", "host": "α-quartz", "formula": "SiO2", "defect": "Ge on a site of Si", "symbol": "Ge_Si", "method": "Plane-wave PAW DFT, in a supercell of 144 sites with one k-point away from Γ, Gaussian smearing of 0.01 eV and no symmetry, at 0 K and without vibrations, dispersion or spin–orbit coupling. Each charge starts from its own lowest site, structure and spin, which a search of many sites, rebonded shapes and random moves had found in r²SCAN and HSE06, without strain and with an older build. HSE06 relaxed the atoms to 0.005 eV/Å without strain, and to 0.01 at each strain of the series. DD-r²SCAN and r²SCAN each moved the atoms again, without strain. Each method has its own lattice and elastic constants, and its cutoff's middle is 510 eV in HSE06, 570 eV in DD-r²SCAN and 570 eV in r²SCAN. DD-r²SCAN is a dielectric-dependent global hybrid on r²SCAN, whose 41.7% of exact exchange is the inverse of r²SCAN's optical permittivity. G₀W₀ gives only the slope of the host's gap, on r²SCAN's orbitals and lattice and among 4×4×2 k-points, and warned that its gap or screening isn't converged. Each relaxed cell was searched for lower electronic states. A strained one starts from the unstrained structure and magnetic order, so another form may come lower under strain. Dipoles come from the stress less the perfect supercell's, averaged over the defect's own symmetry.", "known_error": "Against measurements, and as a share of their mean size, HSE06 missed the volumes of 12 dopants in Si, Ge, GaAs and diamond by 20% on average, the pressure shifts of 16 levels in Si, Ge, GaAs and InP by 19%, and the traceless dipoles of 6 defects in Si and diamond by 26%, with every clear sign right. Most of those levels' shifts are largely the band's own. No other host was checked, and so no oxide or nitride.", "definitions": "Strain and stress are positive in tension. The conventional cell's a lies along x and its b in the plane of x and y, and tensors are listed as xx, yy, zz, yz, xz and xy. The elastic dipole is minus the formation energy's slope in the strain, with the atoms' chemical potentials fixed. The relaxation volume is that energy's slope in the pressure, where 1 Å³ is 6.24 meV/GPa. It's the crystal's change of volume at a fixed number of sites. An atom's listed neighbours are only its nearest, and may leave out bonds that are over about a tenth longer. Under biaxial strain the crystal is a film on the named plane with a free face, and under uniaxial stress a bar along the named direction with free sides, both by linear elasticity. Slopes are for the printed orientation under each equivalent plane or direction. The series takes at each sign the one that lowers the energy most, as if the defect could turn. The values hold only for the printed form and its copies under the host's symmetry. Any form on an unlike site or along an unlike bond wasn't strained, though it can lie close in energy and have slopes of the other sign.", "notes": ["In this host relaxation volumes, and the slopes that follow from them, can depend on the supercell's size. In r²SCAN a larger supercell changed 5 of 14 tested states' relaxation volumes in this host by 12 to 26%.", "By the search it can also take the charge -1, at which it wasn't strained."], "host_crystal": {"space_group": "P3_221", "a_b_c_Å": {"HSE06": [4.982, 4.982, 5.467], "DD-r²SCAN": [4.904, 4.904, 5.392], "r²SCAN": [4.919, 4.919, 5.416]}, "volume_per_atom_Å3": {"HSE06": 13.06, "DD-r²SCAN": 12.48, "r²SCAN": 12.61}, "bulk_modulus_GPa": {"HSE06": 32, "DD-r²SCAN": 36, "r²SCAN": 38}, "elastic_constants_in_HSE06_GPa": {"C11": 87, "C12": -3, "C13": 7, "C14": 20, "C24": -20, "C33": 94, "C44": 55, "C56": 20, "C66": 45}, "band_gap_eV": {"HSE06": 7.7, "DD-r²SCAN": 10.63, "r²SCAN": 6.61}, "gap_under_pressure_meV_per_GPa": {"HSE06": 105.0, "DD-r²SCAN": 129.0, "r²SCAN": 93.1, "G₀W₀": 77.2}}, "states": [{"charge": 0, "net_spin_μB": 0, "structure_in_HSE06": {"point_group_within_0.1_Å": "2", "in_words": "One Ge has 4 O at 1.72 to 1.73 Å, and lies on a site of Si, which in the perfect crystal has 4 neighbours at a mean 1.61 Å.", "nearest_atoms_Å": ["Ge 0.00 0.00 0.00", "O -0.54 1.49 -0.67", "O 0.06 -1.21 -1.23", "O -1.07 -0.55 1.24", "O 1.56 0.29 0.66"]}, "Bader_charges_and_volumes_in_HSE06": "Ge +2.65 e and 7.3 Å³; the perfect host's O -1.68 e and 18.2 Å³; the perfect host's Si +3.35 e and 2.7 Å³", "elastic_dipole_eV": {"HSE06": [0.7, -0.1, 0.5, 0.3, -0.6, -0.6], "DD-r²SCAN": [0.9, 0.1, 0.8, 0.3, -0.5, -0.7], "r²SCAN": [0.8, 0.1, 0.8, 0.3, -0.5, -0.5]}, "relaxation_volume_Å3": {"HSE06": 1.8, "DD-r²SCAN": 2.6, "r²SCAN": 2.3}, "slopes_of_the_formation_energy": {"meV_per_%_of_biaxial_strain": {"(0 0 1)": {"HSE06": -6, "DD-r²SCAN": -9, "r²SCAN": -7}}, "meV_per_%_of_strain_under_uniaxial_stress": {"[1 0 0], [0 1 0]": {"HSE06": -5, "DD-r²SCAN": -7, "r²SCAN": -5}, "[1 1 0]": {"HSE06": 3, "DD-r²SCAN": 3, "r²SCAN": 2}}}}], "agreement_of_the_methods": "Each of the defect's volumes and slopes has 3 methods. Of the 2 that aren't close to zero, they agree on every sign, and their range is a median 35% of the largest size.", "series_in_HSE06": {"hydrostatic_pressure": {"volume_change_%": [-1.5, 0.0, 1.5], "pressure_GPa": [0.52, 0.0, -0.45], "band_gap_eV": [7.754, 7.702, 7.649], "charge_0": {"change_in_formation_energy_meV": [5, 0, -3], "mean_distance_from_Ge_to_its_4_nearest_O_Å": [1.724, 1.724, 1.724]}}, "biaxial_strain_on_(0 0 1)": {"strain_%": [-2.0, -1.0, 0.0, 1.0, 2.0], "stress_GPa": [-1.82, -0.88, 0.0, 0.78, 1.53], "volume_change_per_unit_strain": 1.85, "band_gap_eV": [7.834, 7.768, 7.702, 7.633, 7.55], "charge_0": {"change_in_formation_energy_meV": [12, 5, 0, -3, -4], "mean_distance_from_Ge_to_its_4_nearest_O_Å": [1.723, 1.724, 1.724, 1.724, 1.724]}}, "uniaxial_stress_along_[1 0 0]_unless_another_is_named": {"strain_%": [-1.0, 0.0, 1.0], "stress_GPa": [-0.8, 0.0, 0.8], "volume_change_per_unit_strain": 0.89, "band_gap_eV": [7.733, 7.702, 7.657], "charge_0": {"direction": ["[1 1 0]", null, "[1 0 0]"], "change_in_formation_energy_meV": [-3, 0, -5], "mean_distance_from_Ge_to_its_4_nearest_O_Å": [1.724, 1.724, 1.724]}}}, "run_times": ["HSE06 relaxation and search for lower states of the perfect supercell, in the DFT code (144 atoms): 24 s on one H200.", "HSE06 relaxation and search for lower states, in the DFT code (144 atoms): 31 s on one H200.", "HSE06 relaxations and searches for lower states under strain of the perfect supercell, in the DFT code, 2 runs (144 atoms): 36 to 37 s each on one H100.", "HSE06 relaxations and searches for lower states under strain of the perfect supercell, in the DFT code, 2 runs (144 atoms): 39 to 68 s each on one H200.", "HSE06 relaxations and searches for lower states under strain, in the DFT code (144 atoms): 150 s on one H200.", "DD-r²SCAN relaxation and search for lower states of the perfect supercell, in the DFT code (144 atoms): 47 s on one H200.", "DD-r²SCAN relaxation and search for lower states, in the DFT code (144 atoms): 43 s on one H200.", "r²SCAN relaxation and search for lower states of the perfect supercell, in the DFT code (144 atoms): 97 s on 8 vCPUs (AMD EPYC).", "r²SCAN relaxation and search for lower states, in the DFT code (144 atoms): 67 s on 8 vCPUs (AMD EPYC)."]}